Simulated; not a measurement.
{"formula": "SrLaRh2O6", "space_group": "Pmn2_1", "property": "plasma frequency and Fermi velocity", "method": {"name": "r²SCAN", "program": "The DFT code and BoltzTraP2 26.3.1", "known_error": "In our tests on 28 metals, its plasma frequencies missed the measured ones by 13% in the median and were mostly too high, most of all in the magnets Fe and FeSn, at 1.7 and 2.6 times the measured."}, "notes": ["BoltzTraP2 interpolated the bands from 156 irreducible k-points. The sums over the Fermi surface are at 300 K, without spin–orbit coupling. The plasma frequency is Drude's, unscreened. All electrons are taken to have one mean free path λ, which isn't calculated. Correlations that make electrons heavier are left out.", "These are the figures of the magnetic order that is given, and can change much with that order.", "The remaining notes are on the crystal's structure and ground state.", "Without a U, r²SCAN can turn an insulating oxide or halide with moments into a metal.", "r²SCAN can give a metal moments that are too large, or that the real one lacks, and can choose the wrong order."], "structure": {"cell": {"a": 7.862, "b": 5.659, "c": 5.537}, "sites": [["Sr", "2a", 0, 0.2052, 0], ["La", "2a", 0, 0.7019, 0.4791], ["Rh", "4b", 0.2499, 0.2481, 0.4907], ["O", "2a", 0, 0.2779, 0.5689], ["O", "2a", 0, 0.7691, 0.9036], ["O", "4b", 0.2064, 0.9539, 0.2884], ["O", "4b", 0.2078, 0.4597, 0.1987]], "relaxed_in": "r²SCAN", "starting_structure": "a guess, made by putting other elements into another crystal's structure, and relaxing or resizing it with learned potentials"}, "values": {"plasma_frequency_eV": 1.38, "rms_fermi_velocity_1e5_m_per_s": 1.46, "resistivity_times_mean_free_path_1e-16_ohm_m2": 41.8, "lowest_plasma_frequency_eV": 1.33, "highest_plasma_frequency_eV": 1.44, "resistivity_times_mean_free_path_along_best_axis_1e-16_ohm_m2": 37.7, "resistivity_times_mean_free_path_along_worst_axis_1e-16_ohm_m2": 44.6, "spin_polarisation_of_current_percent": -100}, "ground_state": {"method": "r²SCAN", "program": "dft", "energy_above_hull_meV_per_atom": 2, "magnetic_order": "ferromagnetic"}, "notes_on_the_results": {"notes": ["The plasma frequency is 1.44 eV along a, 1.37 along c and 1.33 along b, with a root mean square of 1.38.", "The resistivity times λ is 37.7 × 10⁻¹⁶ Ω m² along a, 43.8 along c and 44.6 along b, with a harmonic mean of 41.8.", "The mean plasma frequency is 0.02 eV for the majority spin and 1.38 eV for the minority spin, which add in squares. In these sums the two spins have 0.00 and 0.42 states per eV and atom. With one relaxation time, the current's spin polarisation is 100%, in favour of the minority spin."]}, "run_times": {"this_property": ["r²SCAN single point with band energies, 3 runs (20 atoms, 480 k-points, spin-polarised): from 55 s (bands at 64 k-points) to 2.7 min (bands at 320 k-points) on 16 vCPUs (AMD EPYC), summing to 4.7 min.", "BoltzTraP2, band interpolation and Boltzmann transport, 2 runs (20 atoms): 4 s (12 bands, 64 irreducible k-points) and 4 s (13 bands, 156 irreducible k-points) on 4 vCPUs (AMD EPYC).", "Together these used 75 vCPU-minutes."]}}